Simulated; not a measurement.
{"series": "Guests in V₂N, on the N site", "what_changes": "the guest", "about": "These values are gathered from the members' own records, and the series may have further members that aren't given here. A pair of members is compared in the methods that have both. The methods disagree on it if two put it in opposite orders, each by more than any stated margin, and it's otherwise too close to tell if one is within that margin. Signs are counted likewise. A percentage is null where the mean size is within the margin. Agreement between methods doesn't show that they're right.", "quantities": [{"quantity": "the solution energy from the guest's element, with the replaced atom going to its own pure element, in eV", "methods_and_checks": ["Calculated in the DFT code at 0 K, at r²SCAN's structures, which began from a learned potential's search. The other methods are single points. These solution energies haven't been checked against measurements."], "members": [{"member": "Be", "r²SCAN": 4.7, "PBEsol": 5.0, "RPBE": 3.96, "optB86b-vdW": 4.83}, {"member": "Al", "r²SCAN": 7.23, "PBEsol": 7.51, "RPBE": 6.39, "optB86b-vdW": 7.22}, {"member": "Si", "r²SCAN": 5.55, "PBEsol": 5.77, "RPBE": 4.78, "optB86b-vdW": 5.65}, {"member": "Mn", "r²SCAN": 6.19, "PBEsol": 5.99, "RPBE": 5.08, "optB86b-vdW": 5.77}, {"member": "Fe", "r²SCAN": 5.98, "PBEsol": 5.65, "RPBE": 4.81, "optB86b-vdW": 5.47}, {"member": "Co", "r²SCAN": 5.57, "PBEsol": 5.59, "RPBE": 4.67, "optB86b-vdW": 5.4}, {"member": "Cu", "r²SCAN": 6.82, "PBEsol": 7.11, "RPBE": 6.08, "optB86b-vdW": 6.89}, {"member": "Zn", "r²SCAN": 7.07, "PBEsol": 7.42, "RPBE": 6.41, "optB86b-vdW": 7.19}, {"member": "Ga", "r²SCAN": 6.71, "PBEsol": 7.05, "RPBE": 6.08, "optB86b-vdW": 6.84}, {"member": "Ge", "r²SCAN": 6.37, "PBEsol": 6.6, "RPBE": 5.69, "optB86b-vdW": 6.44}, {"member": "Ru", "r²SCAN": 6.63, "PBEsol": 6.99, "RPBE": 5.82, "optB86b-vdW": 6.7}, {"member": "Rh", "r²SCAN": 6.21, "PBEsol": 6.56, "RPBE": 5.43, "optB86b-vdW": 6.29}, {"member": "Pd", "r²SCAN": 6.98, "PBEsol": 7.2, "RPBE": 6.16, "optB86b-vdW": 6.97}, {"member": "Ag", "r²SCAN": 8.97, "PBEsol": 9.08, "RPBE": 8.12, "optB86b-vdW": 8.83}, {"member": "Cd", "r²SCAN": 9.6, "PBEsol": 9.74, "RPBE": 8.83, "optB86b-vdW": 9.46}, {"member": "In", "r²SCAN": 9.52, "PBEsol": 9.73, "RPBE": 8.83, "optB86b-vdW": 9.47}, {"member": "Sn", "r²SCAN": 9.21, "PBEsol": 9.37, "RPBE": 8.4, "optB86b-vdW": 9.12}, {"member": "Sb", "r²SCAN": 9.03, "PBEsol": 9.09, "RPBE": 8.17, "optB86b-vdW": 8.9}, {"member": "Os", "r²SCAN": 7.15, "PBEsol": 7.53, "RPBE": 6.3, "optB86b-vdW": 7.18}, {"member": "Ir", "r²SCAN": 6.31, "PBEsol": 6.72, "RPBE": 5.51, "optB86b-vdW": 6.4}, {"member": "Pt", "r²SCAN": 6.42, "PBEsol": 6.76, "RPBE": 5.63, "optB86b-vdW": 6.48}, {"member": "Au", "r²SCAN": 8.08, "PBEsol": 8.28, "RPBE": 7.26, "optB86b-vdW": 8.02}, {"member": "Bi", "r²SCAN": 11.0, "PBEsol": 11.01, "RPBE": 10.12, "optB86b-vdW": 10.75}], "agreement": {"margin": 0.05, "PBEsol against r²SCAN": {"on_each_member's_sign": {"agree": 23, "disagree": 0}, "on_each_pair's_order": {"agree": 243, "disagree": 2, "too_close_to_tell": 8}, "mean_difference": 0.193, "mean_absolute_difference_as_percent_of_the_mean_size": 3.3, "mean_absolute_difference_in_changes_between_members_as_percent_of_their_mean_size": 11.3}, "RPBE against r²SCAN": {"on_each_member's_sign": {"agree": 23, "disagree": 0}, "on_each_pair's_order": {"agree": 244, "disagree": 1, "too_close_to_tell": 8}, "mean_difference": -0.816, "mean_absolute_difference_as_percent_of_the_mean_size": 11.2, "mean_absolute_difference_in_changes_between_members_as_percent_of_their_mean_size": 7.3}, "optB86b-vdW against r²SCAN": {"on_each_member's_sign": {"agree": 23, "disagree": 0}, "on_each_pair's_order": {"agree": 243, "disagree": 1, "too_close_to_tell": 9}, "mean_difference": -0.0448, "mean_absolute_difference_as_percent_of_the_mean_size": 1.8, "mean_absolute_difference_in_changes_between_members_as_percent_of_their_mean_size": 10.4}}}]}